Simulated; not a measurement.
{"property": "nucleation of a metal on a surface: a small cluster, flat against heaped", "metal": "Mo", "atoms": 6, "substrate": "bare GaN(10-10)", "series": ["Mo clusters on bare GaN(10-10), by the number of atoms", "Clusters of 6 atoms on bare GaN(10-10), by the metal", "Clusters of 6 Mo atoms, by the substrate"], "slab": "The slab was cut from the bulk crystal, with 4 bilayers and a bare, relaxed back. The lowest 2 are held. Its cell has 96 atoms.", "method": "Plane-wave PAW DFT, with a dipole correction, a 2×2 k-mesh and 0.03 eV of Gaussian smearing, from which the energies are extrapolated to none. r²SCAN+rVV10 (cutoff 510 eV) chose the structures. PBEsol (510 eV) and rev-vdW-DF2 (510 eV) relaxed those again wherever they give a value, with no wider search. All are on r²SCAN+rVV10's lattice. HSE06+D3(BJ) (510 eV) gives single points on r²SCAN+rVV10's structures. In the DFT code each final energy had a search for lower electronic states with collinear spins, which doesn't try every magnetic order. There is no spin–orbit, zero-point or thermal term, and no vibrations were calculated. The free atom is in each method's lowest state, which needn't be the real atom's.", "search": "The learned potentials PET-MAD-S v1.6.0 and PET-OMat-S v1.0.0 (with D3) and a third one relaxed 490 random, grown and altered starts, and any that split or came within 4.3 Å of its periodic image was dropped. r²SCAN+rVV10 at 450 eV on a 1×1 k-mesh shifted off Γ began to relax 24 of their low structures, and went on with 9, of which 5 had the full settings. A potential also chose some of the relaxations' steps, but every structure here ends on DFT's own forces (at most 0.06 eV/Å, or 0.08 in the other relaxed methods).", "definitions": "A cluster is heaped if an atom sits on top of others, or stands over 1.2 Å above one and clearly further from the slab, so an upright one counts. Any other is called flat, and can be tilted, puckered or even three-dimensional. Either may be a saddle. One under which a bond of the slab has parted counts apart, as reacted. Reactions, alloying and defects weren't searched for. But for their difference, the energies are of the lower of flat and heaped, and a positive binding is a gain.", "known_errors": "This method missed our own marks against measurements. In r²SCAN+rVV10, dimers' binding on metals had a median error of 47% (0.09 eV; always guessing the measured median gives 34%), too strong in 6 of 14, with the right sign in 10 of 11 changes over 0.1 eV. Lone atoms' binding, nearly all on metals, had a median error of 26% (0.53 eV; always guessing the measured median gives 15%), too strong in 21 of 26, with the right sign in 48 of 62 changes over 0.1 eV. Whether the flat cluster of six is the lower gave the observed wetting in 50 of 59 pairs, and wrongly said 'wets' in 9 and 'does not wet' in 0, while guessing that metals alone are wetted gets 50. No nitride, silica or passivated face was among these. A search of twice the effort from another seed, on 25 random pairs of this sort, ended over 0.1 eV lower for 8 of 129 structures and as much higher for 1 (by at most 1.2 eV, or 11% of that one's binding against free atoms). It found 6 forms that the first hadn't, and missed 3. With a denser mesh (and a metal one layer thicker) or a wider sheet, the binding per atom of 12 clusters of four against free atoms moved by at most 0.09 eV (2%). Heaped less flat moved by at most 0.11 eV (10% of its mean size), but for one case whose new search missed the lowest heap, by 2.0 eV.", "doubts": ["Some of these results are doubtful; see the notes after them."], "note": "Its flat form's atoms differ in height by 0.9 Å, so that form isn't a level layer.", "energies_eV": {"heaped less flat, for the whole cluster (positive if flat is lower)": {"r²SCAN+rVV10": 0.72, "PBEsol": 0.3, "rev-vdW-DF2": 0.39, "HSE06+D3(BJ)": 0.85}, "binding per atom, against lone adatoms": {"r²SCAN+rVV10": 1.48, "PBEsol": 1.8, "rev-vdW-DF2": 1.61, "HSE06+D3(BJ)": 1.47}, "binding of the last atom, against a lone adatom": {"r²SCAN+rVV10": 2.08, "PBEsol": 2.53, "rev-vdW-DF2": 2.2}, "energy per atom over the bulk metal": {"r²SCAN+rVV10": 1.89, "PBEsol": 1.98, "rev-vdW-DF2": 1.81}, "binding per atom, against free atoms": {"r²SCAN+rVV10": 4.09, "PBEsol": 5.14, "rev-vdW-DF2": 4.95, "HSE06+D3(BJ)": 4.05}, "binding against two clusters, of 4 and 2 atoms": {"r²SCAN+rVV10": 2.14, "PBEsol": 2.36, "rev-vdW-DF2": 2.14, "HSE06+D3(BJ)": 2.07}, "binding against two clusters, of 3 and 3 atoms": {"r²SCAN+rVV10": 2.91, "PBEsol": 3.03, "rev-vdW-DF2": 2.92}}, "agreement_on_the_sign": {"heaped less flat, for the whole cluster (positive if flat is lower)": "all 4 methods agree", "binding per atom, against lone adatoms": "all 4 methods agree"}, "reacted_over_the_lowest_intact_in_r²SCAN+rVV10_eV": 0.06, "structures_in_r²SCAN+rVV10": {"surface_cell_ang": [[10.85, 0.0], [-4.94, 9.09]], "flat": {"shape": "three-dimensional", "raised_atoms": 0, "distances_between_neighbours_ang": [2.2, 2.21, 2.32, 2.48, 2.5, 2.57, 2.61, 2.86, 2.89], "each_atom's_nearest_in_the_slab_ang": ["Ga 2.73", "N 2.02", "Ga 2.61", "N 1.97", "N 2.03", "N 2.00"], "heights_over_the_clean_slab's_highest_atom_but_H_ang": [2.69, 1.93, 2.68, 1.87, 1.88, 1.83], "largest_move_of_a_slab_atom_but_H_ang": 0.51, "bader_charge_e": 1.79, "atoms'_Hirshfeld_moments_muB": [1.2, 0.8, -0.3, 0.3, 0.8, -0.1], "moment_of_the_cell_muB": 2.0, "highest_filled_and_lowest_empty_level_on_the_mesh_from_the_vacuum_eV": [-4.27, -3.83], "binding_within_the_cluster_lifted_off_and_frozen_eV": 12.85, "binding_of_that_frozen_cluster_to_the_slab_eV": 11.72, "distance_to_its_periodic_image_ang": 5.6, "atoms_from_its_middle_ang": ["Mo -0.62 -0.36 0.54", "Mo -0.30 2.41 -0.21", "Mo 1.42 0.75 0.53", "Mo -2.30 1.47 -0.27", "Mo 1.84 -1.56 -0.27", "Mo -0.04 -2.71 -0.32"], "nearest_slab_atoms_ang": ["N -2.60 1.28 -2.21", "N -0.17 -3.23 -2.24", "N 0.11 2.78 -2.15", "N 2.59 -1.75 -2.15", "Ga 1.15 1.01 -2.06", "Ga -1.57 -0.51 -2.01", "Ga 0.80 -4.95 -2.03", "Ga 0.93 -1.92 -3.14", "Ga 3.54 -3.48 -2.01", "Ga -1.55 2.62 -3.10", "Ga -1.92 -3.48 -3.01"]}, "heaped": {"shape": "three-dimensional", "raised_atoms": 1, "distances_between_neighbours_ang": [2.2, 2.26, 2.4, 2.41, 2.43, 2.47, 2.53, 2.8, 2.85, 3.02], "each_atom's_nearest_in_the_slab_ang": ["N 2.04", "N 2.17", "N 2.27", "N 1.97", "Ga 2.75", "Ga 3.85"], "heights_over_the_clean_slab's_highest_atom_but_H_ang": [2.0, 2.07, 1.82, 1.76, 2.65, 3.55], "largest_move_of_a_slab_atom_but_H_ang": 0.68, "bader_charge_e": 1.73, "atoms'_Hirshfeld_moments_muB": [-0.7, 0.7, 0.3, -0.2, 0.1, -0.1], "moment_of_the_cell_muB": 0.0, "highest_filled_and_lowest_empty_level_on_the_mesh_from_the_vacuum_eV": [-3.55, -3.19], "binding_within_the_cluster_lifted_off_and_frozen_eV": 13.49, "binding_of_that_frozen_cluster_to_the_slab_eV": 10.36, "distance_to_its_periodic_image_ang": 6.3, "atoms_from_its_middle_ang": ["Mo -0.31 2.10 -0.31", "Mo -2.04 0.75 -0.24", "Mo -0.64 -1.92 -0.49", "Mo 1.56 -1.45 -0.55", "Mo 1.68 0.80 0.34", "Mo -0.26 -0.29 1.24"], "nearest_slab_atoms_ang": ["N 2.23 -1.81 -2.37", "N -0.18 2.60 -2.28", "N -2.91 1.09 -2.19", "N -0.52 -3.38 -2.22", "Ga -1.93 -0.60 -2.43", "Ga 0.85 0.82 -2.28", "Ga 0.57 -2.09 -3.28", "Ga 3.20 -3.64 -1.91", "Ga -1.88 2.44 -3.15", "N -0.28 -0.36 -3.37", "Ga 3.45 -0.56 -3.18"]}, "reacted": {"shape": "three-dimensional", "distances_between_neighbours_ang": [2.2, 2.31, 2.38, 2.42, 2.62, 2.64, 2.69, 2.97, 2.99, 3.23, 3.38], "each_atom's_nearest_in_the_slab_ang": ["N 2.02", "N 2.01", "N 3.39", "N 1.97, N 2.00, N 2.07", "Ga 2.60, Ga 2.81", "Ga 2.67, Ga 2.79"], "heights_over_the_clean_slab's_highest_atom_but_H_ang": [1.74, 1.83, 2.62, 0.2, 2.48, 2.36], "slab_bonds_parted": {"Ga–Ga": 4, "Ga–N": 3}, "largest_move_of_a_slab_atom_but_H_ang": 4.15, "bader_charge_e": 2.35, "atoms'_Hirshfeld_moments_muB": [0.4, -0.8, -0.6, 0.7, 1.1, 0.9], "moment_of_the_cell_muB": 2.0, "highest_filled_and_lowest_empty_level_on_the_mesh_from_the_vacuum_eV": [-3.78, -3.16], "distance_to_its_periodic_image_ang": 5.4, "atoms_from_its_middle_ang": ["Mo -1.41 0.59 -0.13", "Mo 0.85 1.07 -0.04", "Mo -0.17 -1.62 0.75", "Mo -0.25 -1.67 -1.67", "Mo 1.99 -1.22 0.61", "Mo -1.00 2.85 0.49"], "nearest_slab_atoms_ang": ["N -1.40 -0.12 -2.03", "N 1.35 -1.65 -2.86", "N 1.44 1.37 -1.94", "N -1.43 -3.05 -2.66", "Ga 2.42 -0.36 -1.81", "Ga -0.14 4.13 -1.70", "Ga -2.75 2.72 -1.69", "Ga 2.46 -3.87 -0.20", "Ga -0.25 1.28 -2.89", "Ga 2.28 -3.39 -2.88", "Ga -0.49 -4.83 -2.57", "Ga 0.98 -1.04 -4.67", "Ga -3.17 -0.32 -2.78", "N 1.26 -4.61 -1.78", "N -1.18 2.93 -2.89", "Ga -3.26 -3.21 -2.09"]}}, "states_in_HSE06+D3(BJ)": {"flat": {"moment_of_the_cell_muB": 0.0, "highest_filled_and_lowest_empty_level_on_the_mesh_from_the_vacuum_eV": [-4.19, -3.51]}, "heaped": {"moment_of_the_cell_muB": 0.0, "highest_filled_and_lowest_empty_level_on_the_mesh_from_the_vacuum_eV": [-3.52, -2.85]}, "clean slab": {"band_edges_from_the_vacuum_on_a_2x2_mesh_through_Gamma_eV": [-6.27, -3.46]}, "D3's_part_of_heaped_less_flat_which_can_jump_with_coordination_eV": 0.26}, "lone_adatom": {"binding_against_the_free_atom_eV": {"r²SCAN+rVV10": 2.61, "PBEsol": 3.34, "rev-vdW-DF2": 3.34, "HSE06+D3(BJ)": 2.58}, "in_r²SCAN+rVV10": {"each_atom's_nearest_in_the_slab_ang": ["N 2.05, N 2.05"], "heights_over_the_clean_slab's_highest_atom_but_H_ang": [1.39], "largest_move_of_a_slab_atom_but_H_ang": 0.42, "bader_charge_e": 0.85, "atoms'_Hirshfeld_moments_muB": [2.4], "moment_of_the_cell_muB": 2.0, "highest_filled_and_lowest_empty_level_on_the_mesh_from_the_vacuum_eV": [-4.37, -3.6]}}, "free_atom's_unpaired_electrons": {"r²SCAN+rVV10": 6.0, "PBEsol": 6.0, "rev-vdW-DF2": 6.0, "HSE06+D3(BJ)": 6.0}, "bulk_metal_cohesive_energy_eV": {"r²SCAN+rVV10": 5.99, "PBEsol": 7.12, "rev-vdW-DF2": 6.76}, "clean_slab_in_r²SCAN+rVV10": {"band_edges_from_the_vacuum_on_a_2x2_mesh_through_Gamma_eV": [-5.87, -3.91]}, "other_runs": "Those of the lone adatom, the clean slab and the other references are in this pair's record of two atoms, and each smaller cluster's in its own.", "notes_on_the_results": {"doubts": ["The lone adatom is only metastable. A separate search found one that stretches or opens a bond of the surface, and is more strongly bound by 0.89 eV in r²SCAN+rVV10 (25% of its binding).", "With 6 Mo a learned potential gave a lower structure that came too near its periodic image, such as an endless chain, so a larger cell may hold a lower and longer shape.", "With 3 and 4 Mo a reacted structure lies lower in r²SCAN+rVV10, so the intact ones that the energies use are only metastable.", "The program questioned the state or energy of the flat cluster in PBEsol (unconfirmed_state), the flat cluster in HSE06+D3(BJ) (unconfirmed_state) and the heaped cluster in HSE06+D3(BJ) (dispersion_reference_change, unconfirmed_state)."]}, "run_times": ["relaxations with a learned potential, and not DFT, 5 runs (102 atoms): 1 to 23 s each on one shared H100.", "search for a cluster's structures on the learned potential PET-MAD-S v1.6.0 (102 atoms): 731 s on 8 vCPUs (AMD EPYC).", "search for a cluster's structures on the learned potential PET-OMat-S v1.0.0 (102 atoms): 706 s on 8 vCPUs (AMD EPYC).", "r²SCAN+rVV10 points of a first look at a cluster, in the DFT code, 9 runs (102 atoms): 348 to 480 s each on 8 vCPUs (AMD EPYC).", "r²SCAN+rVV10 points of a first look at a cluster (first steps chosen on PET-MAD-S v1.6.0, corrected to them), in the DFT code, 6 runs (102 atoms): 393 to 1,059 s each on 8 vCPUs (AMD EPYC).", "r²SCAN+rVV10 points of a first look at a cluster (first steps chosen on PET-OMat-S v1.0.0, corrected to them), in the DFT code, 9 runs (102 atoms): 234 to 638 s each on 8 vCPUs (AMD EPYC).", "r²SCAN+rVV10 points that relax a cluster (first steps chosen on PET-OMat-S v1.0.0, corrected to them), in the DFT code, 4 runs (102 atoms): 158 to 600 s each on 8 vCPUs (AMD EPYC).", "r²SCAN+rVV10 points that relax a cluster, in the DFT code, 3 runs (102 atoms): 264 to 655 s each on 8 vCPUs (AMD EPYC).", "r²SCAN+rVV10 points that relax a cluster (first steps chosen on PET-MAD-S v1.6.0, corrected to them), in the DFT code, 2 runs (102 atoms): 375 to 558 s each on 8 vCPUs (AMD EPYC).", "r²SCAN+rVV10 points that relax a cluster, with the search for lower states, in the DFT code, 2 runs (102 atoms): 973 to 2,698 s each on 16 vCPUs (AMD EPYC).", "r²SCAN+rVV10 points that relax a cluster, with the search for lower states (first steps chosen on PET-MAD-S v1.6.0, corrected to them), in the DFT code, 2 runs (102 atoms): 744 to 1,520 s each on 16 vCPUs (AMD EPYC).", "r²SCAN+rVV10 points that relax a cluster, with the search for lower states (first steps chosen on PET-OMat-S v1.0.0, corrected to them), in the DFT code (102 atoms): 1,600 s on 16 vCPUs (AMD EPYC).", "PBEsol points that relax a cluster, with the search for lower states, in the DFT code (102 atoms): 1,027 s on 16 vCPUs (AMD EPYC).", "rev-vdW-DF2 points that relax a cluster, with the search for lower states, in the DFT code (102 atoms): 990 s on 16 vCPUs (AMD EPYC).", "HSE06+D3(BJ) single point of a cluster on its slab, with the search for lower states, in the DFT code, 2 runs (102 atoms): 122 to 305 s each on one H200.", "r²SCAN+rVV10 single points of a cluster lifted off its slab, with the search for lower states, in the DFT code, 2 runs (6 atoms): 259 to 442 s each on 8 vCPUs (AMD EPYC).", "PBEsol points that relax a cluster, with the search for lower states (first steps chosen on PET-MAD-S v1.6.0, corrected to them), in the DFT code (102 atoms): 1,013 s on 16 vCPUs (Intel Xeon).", "rev-vdW-DF2 points that relax a cluster, with the search for lower states (first steps chosen on PET-MAD-S v1.6.0, corrected to them), in the DFT code (102 atoms): 423 s on 16 vCPUs (Intel Xeon)."]}